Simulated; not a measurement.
{"series": "Ordered monolayers: R = phenyl; bare tetragonal SrTiO₃(001), TiO₂-ended; 4.95 molecules per nm²", "what_changes": "the head", "about": "These values are gathered from the members' own records, and the series may have further members that aren't given here. A pair of members is compared in the methods that have both. The methods disagree on it if two put it in opposite orders, each by more than any stated margin, and it's otherwise too close to tell if one is within that margin. Signs are counted likewise. A percentage is null where the mean size is within the margin. Agreement between methods doesn't show that they're right.", "quantities": [{"quantity": "the energy of the equation, per molecule, in eV", "methods_and_checks": ["Plane-wave PAW DFT in VASP 6.6.1, at 0 K with no vibrations. rev-vdW-DF2 relaxed the structures, and r²SCAN+rVV10, optB88-vdW and BEEF-vdW are single points on those. These calculations missed our marks against measured monolayers, as their changes of work function are off by 69 to 87%, mostly too negative, and their energies are unchecked. A second, harder search of 55 random layers found a packing over 0.1 eV lower for 3 of them, by up to 0.3 eV (16%). It moved their changes of work function, which depend strongly on the packing, by about 0.14 eV (12%) on average, and by up to 1.6 eV."], "members": [{"member": "R–COOH → RCOO* + H*", "rev-vdW-DF2": -2.05, "r²SCAN+rVV10": -2.31, "optB88-vdW": -2.31, "BEEF-vdW": -1.6}, {"member": "R–NH₂ → RNH₂*", "note": "Not every molecule has a bond to the face, going by distances.", "rev-vdW-DF2": -1.13, "r²SCAN+rVV10": -1.27, "optB88-vdW": -1.35, "BEEF-vdW": -0.75}, {"member": "R–OH → RO* + H*", "rev-vdW-DF2": -1.62, "r²SCAN+rVV10": -1.82, "optB88-vdW": -1.84, "BEEF-vdW": -1.26}, {"member": "R–PO(OH)₂ → RPO₃H* + H*", "note": "Not every molecule has a bond to the face, going by distances. Protons moved as it relaxed. In each cell the molecules have given 2 to the face, where by the equation they give 3. The values are of the relaxed structure.", "rev-vdW-DF2": -2.65, "r²SCAN+rVV10": -2.96, "optB88-vdW": -2.96, "BEEF-vdW": -2.03}, {"member": "R–SH → RS* + H*", "note": "Not every molecule has a bond to the face, going by distances. Protons moved as it relaxed. In each cell the molecules have given 2 to the face, where by the equation they give 3. The values are of the relaxed structure.", "rev-vdW-DF2": -1.18, "r²SCAN+rVV10": -1.34, "optB88-vdW": -1.38, "BEEF-vdW": -0.81}, {"member": "R–SO₃H → RSO₃* + H*", "rev-vdW-DF2": -2.14, "r²SCAN+rVV10": -2.48, "optB88-vdW": -2.45, "BEEF-vdW": -1.53}], "agreement": {"margin": 0.1, "all methods": {"on_each_member's_sign": {"agree": 6, "disagree": 0}, "on_each_pair's_order": {"agree": 13, "disagree": 0, "too_close_to_tell": 2}}, "r²SCAN+rVV10 against rev-vdW-DF2": {"on_each_member's_sign": {"agree": 6, "disagree": 0}, "on_each_pair's_order": {"agree": 13, "disagree": 0, "too_close_to_tell": 2}, "mean_difference": -0.235, "mean_absolute_difference_as_percent_of_the_mean_size": 13.1, "mean_absolute_difference_in_changes_between_members_as_percent_of_their_mean_size": 13.8}, "optB88-vdW against rev-vdW-DF2": {"on_each_member's_sign": {"agree": 6, "disagree": 0}, "on_each_pair's_order": {"agree": 13, "disagree": 0, "too_close_to_tell": 2}, "mean_difference": -0.253, "mean_absolute_difference_as_percent_of_the_mean_size": 14.1, "mean_absolute_difference_in_changes_between_members_as_percent_of_their_mean_size": 7.9}, "BEEF-vdW against rev-vdW-DF2": {"on_each_member's_sign": {"agree": 6, "disagree": 0}, "on_each_pair's_order": {"agree": 13, "disagree": 0, "too_close_to_tell": 2}, "mean_difference": 0.465, "mean_absolute_difference_as_percent_of_the_mean_size": 25.9, "mean_absolute_difference_in_changes_between_members_as_percent_of_their_mean_size": 19.2}}}, {"quantity": "the change of work function, in eV", "methods_and_checks": ["Plane-wave PAW DFT in VASP 6.6.1, at 0 K with no vibrations. rev-vdW-DF2 relaxed the structures, and r²SCAN+rVV10, optB88-vdW and BEEF-vdW are single points on those. These calculations missed our marks against measured monolayers, as their changes of work function are off by 69 to 87%, mostly too negative, and their energies are unchecked. A second, harder search of 55 random layers found a packing over 0.1 eV lower for 3 of them, by up to 0.3 eV (16%). It moved their changes of work function, which depend strongly on the packing, by about 0.14 eV (12%) on average, and by up to 1.6 eV."], "members": [{"member": "R–COOH → RCOO* + H*", "rev-vdW-DF2": -1.13, "r²SCAN+rVV10": -1.05, "optB88-vdW": -1.13, "BEEF-vdW": -1.05}, {"member": "R–NH₂ → RNH₂*", "note": "Not every molecule has a bond to the face, going by distances.", "rev-vdW-DF2": -1.48, "r²SCAN+rVV10": -1.46, "optB88-vdW": -1.49, "BEEF-vdW": -1.47}, {"member": "R–OH → RO* + H*", "rev-vdW-DF2": -0.53, "r²SCAN+rVV10": -0.34, "optB88-vdW": -0.52, "BEEF-vdW": -0.45}, {"member": "R–PO(OH)₂ → RPO₃H* + H*", "note": "Not every molecule has a bond to the face, going by distances. Protons moved as it relaxed. In each cell the molecules have given 2 to the face, where by the equation they give 3. The values are of the relaxed structure.", "rev-vdW-DF2": -1.11, "r²SCAN+rVV10": -1.04, "optB88-vdW": -1.11, "BEEF-vdW": -1.05}, {"member": "R–SH → RS* + H*", "note": "Not every molecule has a bond to the face, going by distances. Protons moved as it relaxed. In each cell the molecules have given 2 to the face, where by the equation they give 3. The values are of the relaxed structure.", "rev-vdW-DF2": 0.4, "r²SCAN+rVV10": 0.58, "optB88-vdW": 0.39, "BEEF-vdW": 0.46}, {"member": "R–SO₃H → RSO₃* + H*", "rev-vdW-DF2": -0.92, "r²SCAN+rVV10": -0.8, "optB88-vdW": -0.91, "BEEF-vdW": -0.82}], "agreement": {"margin": 0.3, "all methods": {"on_each_member's_sign": {"agree": 6, "disagree": 0}, "on_each_pair's_order": {"agree": 12, "disagree": 0, "too_close_to_tell": 3}}, "r²SCAN+rVV10 against rev-vdW-DF2": {"on_each_member's_sign": {"agree": 6, "disagree": 0}, "on_each_pair's_order": {"agree": 12, "disagree": 0, "too_close_to_tell": 3}, "mean_difference": 0.11, "mean_absolute_difference_as_percent_of_the_mean_size": 11.8, "mean_absolute_difference_in_changes_between_members_as_percent_of_their_mean_size": 10.7}, "optB88-vdW against rev-vdW-DF2": {"on_each_member's_sign": {"agree": 6, "disagree": 0}, "on_each_pair's_order": {"agree": 12, "disagree": 0, "too_close_to_tell": 3}, "mean_difference": 0.0, "mean_absolute_difference_as_percent_of_the_mean_size": 0.7, "mean_absolute_difference_in_changes_between_members_as_percent_of_their_mean_size": 1.4}, "BEEF-vdW against rev-vdW-DF2": {"on_each_member's_sign": {"agree": 6, "disagree": 0}, "on_each_pair's_order": {"agree": 12, "disagree": 0, "too_close_to_tell": 3}, "mean_difference": 0.065, "mean_absolute_difference_as_percent_of_the_mean_size": 7.0, "mean_absolute_difference_in_changes_between_members_as_percent_of_their_mean_size": 4.7}}}]}